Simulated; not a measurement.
{"material": "I-42d MgGeP₂(001) on I4/mmm SrO₂(001)", "family": "junctions of semiconductors and insulators", "design": {"substrate": "SrO2", "film": "MgGeP2", "fit": 1}, "method": "One abrupt interface between two stoichiometric slabs in vacuum, at 0 K, with the film strained to the substrate. Indices are on the axes of each space group's standard setting. Each crystal was relaxed beforehand in r²SCAN+rVV10 in VASP. The learned potential PET-MAD ranked its faces and endings, and with D3 chose the arrangement, and but for magnetic metals and some other magnets set the film's thinning and inner displacements and each slab's far face, which DFT holds as they are. r²SCAN+rVV10 in our DFT code (PAW, 480 eV, dipole correction) relaxed up to 6 Å on each side of the interface, and the same atoms of each slab alone, for up to three pairs of endings. The values are those of the pair with the highest work of separation less the cost of its two cuts, which is the potential's less what the bare slabs gain in DFT. That pair's bare film is then compared, by its shape, with a table, made once beforehand, of the substrates that this library's calculations relaxed for the same cut of its face. Here the most like of them lies clearly above the lowest in a cell that tiles this one, of those with no more paired anions. So the film is also started from that lowest slab, strained to fit, and relaxed and run in the same way as the search's. It ends 0.19 J/m² lower, so the work of separation, the film's bare levels and the dipole are that film's. The field that carries the film's band edges to the interface in the joined cell is still fitted with the search's own film. Band edges are those of the unstrained bulk crystals in HSE06, plus any spin–orbit shift, lined up by the atoms' potentials in each slab's middle, and followed to the interface along any field there. The spin–orbit shifts of SrO₂ and MgGeP₂ are from r²SCAN in VASP.", "check_against_measurements": {"summary": "The valence offsets were compared with published measurements on 103 pairs, whatever face was measured, and the conduction offsets on 40, many of them derived from measured gaps. They were 0.91 and 0.93 eV off (root mean square). Half of the valence offsets were within 0.38 eV, but 19 missed by over 1 eV, and the worst by 3.9 eV. Sorted afterwards, those with a face that is said to be made neutral by a partly filled plane, or with a warning of a field, did no better than predicting no change, and those with a gap of over 6 eV were about 1.2 eV off. The work and the dipole are unchecked. About a fifth of the library was added after this comparison: most of its magnets, ordered alloys and semimetals, every crystal of over 24 atoms, and those with Pr, Nd or a noble gas.", "properties": {"valence offset": {"bar": "missed, with a mean error in a change of 0.92 eV, against a bar of 0.35 and 1.76 for predicting no change", "least_change_taken_as_resolved": "0.95 eV"}, "conduction offset": {"bar": "missed, with a mean error in a change of 0.70 eV, against a bar of 0.35 and 1.42 for predicting no change", "least_change_taken_as_resolved": "0.95 eV"}}}, "known_limit": "Our DFT code often warns that a k-mesh, which is shifted off Γ, lacks the crystal's symmetry. For 107 bulk crystals with that warning, the HSE06 gaps were within 0.1 eV of VASP's. Its effect on the slabs is untested.", "warnings": ["Nothing tests how far the two crystals would react in time, or whether this interface could be grown. Other faces, endings or oxygen contents can give very different values."], "caution": "Some of these results are doubtful; see the notes after them.", "substrate": {"formula": "SrO2", "space_group": "I4/mmm", "lattice_lengths_A": [3.532, 3.532, 6.64], "face": "(001)", "cells_in_the_ending": 1, "outer_planes_before_relaxing": "O, Sr at 0.7 Å, O at 1.5 Å", "on_the_relaxed_bare_face": "each element's outermost atom lies at a depth of 0.0 Å for O and 0.8 Å for Sr", "hse06_gap_eV": 4.7, "r2scan_rvv10_gap_without_spin_orbit_coupling_eV": 3.46, "spin_orbit_coupling_included": true, "bare_ionisation_energy_eV": 5.97, "bare_electron_affinity_eV": 1.27}, "film": {"formula": "MgGeP2", "space_group": "I-42d", "lattice_lengths_A": [5.746, 5.746, 10.588], "face": "(001)", "cells_in_the_ending": 1, "outer_planes_before_relaxing": "P, MgGe at 1.3 Å, P₂ at 2.6 Å (the cut goes through a plane of P₂, and leaves it partly filled, with P)", "on_the_relaxed_bare_face": "each element's outermost atom lies at a depth of 0.0 Å for P, 0.9 Å for Ge and 0.9 Å for Mg", "note": "The lattice lengths are the unstrained crystal's, and the bare levels the strained film's.", "hse06_gap_eV": 2.09, "r2scan_rvv10_gap_without_spin_orbit_coupling_eV": 1.67, "spin_orbit_coupling_included": true, "bare_ionisation_energy_eV": 5.38, "bare_electron_affinity_eV": 3.3}, "fit": "2 cells of MgGeP₂(001) on 5 of SrO₂(001), with [110] along [120], in 62.4 Å² and 146 atoms; the film is strained by −2.8% and −2.8% in the plane and +3.8% along its normal", "values": {"valence_offset_eV": 2.1, "conduction_offset_eV": -0.52, "work_of_separation_J_per_m2": null, "shortest_distance_across_A": 1.59, "interface_dipole_eV": 1.51, "alignment": "straddling (type I), with the lower conduction edge in MgGeP₂ and the higher valence edge in MgGeP₂"}, "standard_errors": {}, "definitions": {"valence_offset_eV": "The film's valence edge less the substrate's.", "conduction_offset_eV": "The film's conduction edge less the substrate's.", "work_of_separation_J_per_m2": "The energy to part the interface into two relaxed slabs, with the film still strained.", "shortest_distance_across_A": "The shortest distance between an atom of the substrate and one of the film.", "interface_dipole_eV": "How far joining raises the film's levels against the substrate's, from where a common vacuum level puts them."}, "search": ["SrO₂ ends, before relaxing and in one cell of its face, in O, Sr at 0.7 Å, O at 1.5 Å", "MgGeP₂ ends, before relaxing and in one cell of its face, in P, MgGe at 1.3 Å, P₂ at 2.6 Å (the cut goes through a plane of P₂, and leaves it partly filled, with P)"], "other_endings": [], "bonding": "shortest distance across 1.59 Å (P–O, the film's atom first); contacts within 1.17 times their covalent radii and 0.7 Å of both atoms' shortest: P–O 4.8 per nm² at 1.59–1.64 Å, Mg–O 3.2 per nm² at 1.96–1.99 Å, Ge–Sr 1.6 per nm² at 3.55 Å, Mg–Sr 1.6 per nm² at 3.67 Å", "structure": {"cell_A": [[3.532, 7.063, 0.0], [-7.063, 3.532, 0.0], [0.0, 0.0, 51.84]], "symbols": "O Sr O O Sr O O Sr O O Sr O O Sr O O Sr O O Sr O O Sr O O Sr O O Sr O O Sr O O Sr O O Sr O O Sr O O Sr O O Sr O O Sr O O Sr O O Sr O O Sr O O Sr O O Sr O O Sr O O Sr O O Sr O O Sr O O Sr O O Sr O O Sr O O Sr O P Mg Ge P P Mg Ge P P Mg Ge P P Mg Ge P P Mg Ge P P Mg Ge P P Mg Ge P P Mg Ge P P Mg Ge P P Mg Ge P P Mg Ge P P Mg Ge P P Mg Ge P P Mg Ge P", "substrate_atoms": 90, "positions_from_the_learned_potential_A": [[-0.0, 7.06, 6.6], [-1.77, 5.29, 7.39], [-0.0, 7.06, 8.1], [-1.78, 5.3, 9.95], [-3.54, 3.53, 10.7], [-1.77, 5.3, 11.44], [-3.53, 3.53, 13.26], [-1.77, 5.3, 14.01], [-3.53, 3.53, 14.76], [-1.77, 5.3, 16.58], [-3.53, 3.53, 17.33], [-1.77, 5.3, 18.08], [-3.53, 3.53, 19.9], [-1.76, 5.31, 20.58], [-3.45, 3.44, 21.39], [-1.74, 5.21, 23.21], [-3.57, 3.59, 23.78], [-1.73, 5.24, 24.72], [-3.54, 3.52, 6.6], [-1.77, 8.82, 7.39], [-3.53, 3.53, 8.1], [-1.78, 8.83, 9.95], [-3.54, 7.06, 10.7], [-1.77, 8.83, 11.44], [-3.53, 7.06, 13.26], [-1.77, 8.83, 14.01], [-3.53, 7.06, 14.76], [-1.77, 8.83, 16.58], [-3.53, 7.06, 17.33], [-1.77, 8.83, 18.08], [-3.53, 7.06, 19.9], [-1.78, 8.83, 20.59], [-3.52, 7.08, 21.41], [-1.78, 8.85, 23.21], [-3.49, 7.0, 23.98], [-1.76, 8.89, 24.72], [-3.54, 7.06, 6.6], [-5.3, 5.29, 7.39], [-3.53, 7.06, 8.1], [-5.31, 5.3, 9.95], [3.53, 7.06, 10.7], [-5.3, 5.3, 11.44], [0.0, 0.0, 13.26], [-5.3, 5.3, 14.01], [0.0, 0.0, 14.76], [-5.3, 5.3, 16.58], [0.0, 0.0, 17.33], [-5.3, 5.3, 18.08], [0.0, 0.0, 19.9], [-5.29, 5.3, 20.58], [3.46, 7.1, 21.41], [-5.32, 5.3, 23.09], [-6.99, 3.5, 23.95], [-5.27, 5.25, 24.6], [3.53, 7.06, 6.6], [1.76, 5.29, 7.39], [-3.53, 10.59, 8.1], [1.76, 5.3, 9.95], [-0.0, 3.53, 10.7], [1.77, 5.3, 11.44], [-0.0, 3.53, 13.26], [1.77, 5.3, 14.01], [-0.0, 3.53, 14.76], [1.77, 5.3, 16.58], [-0.0, 3.53, 17.33], [1.77, 5.3, 18.08], [-0.0, 3.53, 19.9], [1.77, 5.29, 20.6], [-0.04, 3.5, 21.41], [1.67, 5.51, 23.42], [0.11, 3.57, 23.91], [1.93, 5.04, 24.88], [-0.0, 3.52, 6.6], [-1.77, 1.76, 7.39], [-0.0, 3.53, 8.1], [-1.78, 1.77, 9.95], [-0.0, 7.06, 10.7], [-1.77, 1.77, 11.44], [-0.0, 7.06, 13.26], [-1.77, 1.77, 14.01], [-0.0, 7.06, 14.76], [-1.77, 1.77, 16.58], [-0.0, 7.06, 17.33], [-1.77, 1.77, 18.08], [-0.0, 7.06, 19.9], [-1.76, 1.76, 20.45], [0.07, 7.1, 21.41], [-1.73, 1.86, 24.5], [-0.18, 7.06, 23.94], [0.84, 7.36, 26.23], [-0.06, 8.55, 45.24], [-1.82, 7.2, 44.07], [1.55, 4.65, 43.59], [-3.57, 7.95, 42.41], [-0.14, 5.86, 42.57], [-4.45, 5.94, 41.15], [-2.7, 9.58, 41.02], [-2.57, 5.18, 39.68], [-1.04, 8.61, 39.72], [1.71, 5.14, 38.33], [-1.82, 6.91, 38.33], [-0.1, 6.18, 36.96], [-3.53, 7.64, 36.96], [-2.7, 9.56, 35.58], [-4.46, 6.03, 35.59], [-0.78, 8.72, 34.21], [-2.85, 5.1, 34.21], [-1.82, 6.91, 32.83], [1.72, 5.14, 32.84], [-3.66, 7.9, 31.44], [0.0, 5.86, 31.48], [-4.5, 6.1, 29.87], [-2.79, 9.61, 30.15], [-2.4, 4.95, 28.84], [-1.17, 8.79, 28.69], [1.58, 5.59, 26.87], [-2.21, 6.96, 27.78], [-4.28, 6.72, 27.06], [-5.36, 6.78, 45.24], [-0.06, 1.9, 44.07], [-3.75, 2.88, 43.59], [-1.81, 2.65, 42.41], [-5.43, 4.09, 42.57], [0.85, 7.71, 41.15], [-0.93, 4.28, 41.02], [2.73, 6.95, 39.68], [0.73, 3.31, 39.72], [-3.58, 3.38, 38.33], [-0.05, 1.61, 38.33], [-5.4, 4.41, 36.96], [-1.77, 2.35, 36.96], [-0.94, 4.26, 35.58], [0.83, 7.79, 35.59], [0.98, 3.42, 34.21], [2.45, 6.86, 34.21], [-0.05, 1.61, 32.83], [-3.58, 3.38, 32.84], [-1.87, 2.56, 31.5], [-5.29, 4.19, 31.41], [0.73, 7.81, 30.05], [-0.78, 4.13, 30.2], [2.64, 6.95, 28.77], [0.62, 3.49, 28.31], [-4.13, 3.84, 27.29], [0.1, 1.38, 27.28], [-2.09, 1.76, 26.12]], "relaxed_positions_A": [[-0.0, 7.06, 6.6], [-1.77, 5.29, 7.39], [-0.0, 7.06, 8.1], [-1.78, 5.3, 9.95], [-3.54, 3.53, 10.7], [-1.77, 5.3, 11.44], [-3.53, 3.53, 13.26], [-1.77, 5.3, 14.01], [-3.53, 3.53, 14.76], [-1.77, 5.3, 16.58], [-3.53, 3.53, 17.33], [-1.77, 5.3, 18.08], [-3.53, 3.53, 19.9], [-1.75, 5.29, 20.63], [-3.45, 3.45, 21.38], [-1.71, 5.17, 23.14], [-3.55, 3.62, 23.85], [-1.72, 5.3, 24.65], [-3.54, 3.52, 6.6], [-1.77, 8.82, 7.39], [-3.53, 3.53, 8.1], [-1.78, 8.83, 9.95], [-3.54, 7.06, 10.7], [-1.77, 8.83, 11.44], [-3.53, 7.06, 13.26], [-1.77, 8.83, 14.01], [-3.53, 7.06, 14.76], [-1.77, 8.83, 16.58], [-3.53, 7.06, 17.33], [-1.77, 8.83, 18.08], [-3.53, 7.06, 19.9], [-1.78, 8.84, 20.64], [-3.47, 7.03, 21.39], [-1.74, 8.88, 23.18], [-3.52, 7.12, 23.94], [-1.73, 8.87, 24.69], [-3.54, 7.06, 6.6], [-5.3, 5.29, 7.39], [-3.53, 7.06, 8.1], [-5.31, 5.3, 9.95], [3.53, 7.06, 10.7], [-5.3, 5.3, 11.44], [0.0, 0.0, 13.26], [-5.3, 5.3, 14.01], [0.0, 0.0, 14.76], [-5.3, 5.3, 16.58], [0.0, 0.0, 17.33], [-5.3, 5.3, 18.08], [0.0, 0.0, 19.9], [-5.29, 5.31, 20.64], [3.5, 7.15, 21.39], [-5.37, 5.29, 23.13], [-7.04, 3.47, 24.02], [-5.22, 5.27, 24.63], [3.53, 7.06, 6.6], [1.76, 5.29, 7.39], [-3.53, 10.59, 8.1], [1.76, 5.3, 9.95], [-0.0, 3.53, 10.7], [1.77, 5.3, 11.44], [0.0, 3.53, 13.26], [1.77, 5.3, 14.01], [0.0, 3.53, 14.76], [1.77, 5.3, 16.58], [0.0, 3.53, 17.33], [1.77, 5.3, 18.08], [0.0, 3.53, 19.9], [1.78, 5.3, 20.86], [-0.06, 3.47, 21.39], [1.79, 5.37, 23.34], [0.21, 3.64, 24.0], [2.15, 4.33, 26.03], [-0.0, 3.52, 6.6], [-1.77, 1.76, 7.39], [-0.0, 3.53, 8.1], [-1.78, 1.77, 9.95], [-0.0, 7.06, 10.7], [-1.77, 1.77, 11.44], [0.0, 7.06, 13.26], [-1.77, 1.77, 14.01], [0.0, 7.06, 14.76], [-1.77, 1.77, 16.58], [0.0, 7.06, 17.33], [-1.77, 1.77, 18.08], [0.0, 7.06, 19.9], [-1.75, 1.76, 20.46], [0.04, 7.17, 21.38], [-1.72, 1.89, 24.56], [-0.1, 7.0, 23.81], [0.92, 7.16, 26.05], [-0.37, 8.34, 45.41], [-2.13, 6.99, 44.23], [1.24, 4.44, 43.75], [-3.88, 7.74, 42.57], [-0.45, 5.65, 42.73], [-4.75, 5.74, 41.31], [-3.01, 9.37, 41.18], [-2.88, 4.98, 39.84], [-1.34, 8.4, 39.89], [1.41, 4.94, 38.49], [-2.12, 6.7, 38.49], [-0.41, 5.97, 37.12], [-3.84, 7.43, 37.12], [-3.01, 9.35, 35.74], [-4.77, 5.82, 35.75], [-1.09, 8.51, 34.37], [-3.16, 4.89, 34.37], [-2.12, 6.7, 33.0], [1.41, 4.93, 33.0], [-3.96, 7.69, 31.62], [-0.3, 5.67, 31.61], [-4.78, 5.79, 30.21], [-3.07, 9.34, 30.26], [-2.84, 4.81, 28.91], [-1.5, 8.38, 28.85], [1.16, 5.59, 27.22], [-2.25, 6.6, 27.52], [-4.59, 6.64, 27.05], [-5.67, 6.58, 45.41], [-0.36, 1.69, 44.23], [-4.05, 2.67, 43.75], [-2.12, 2.44, 42.57], [-5.74, 3.88, 42.73], [0.54, 7.5, 41.31], [-1.24, 4.07, 41.18], [2.42, 6.74, 39.84], [0.42, 3.11, 39.89], [-3.89, 3.17, 38.49], [-0.36, 1.4, 38.49], [-5.71, 4.2, 37.12], [-2.07, 2.14, 37.12], [-1.24, 4.05, 35.74], [0.53, 7.58, 35.75], [0.67, 3.21, 34.37], [2.14, 6.66, 34.37], [-0.36, 1.4, 33.0], [-3.89, 3.17, 33.0], [-2.14, 2.42, 31.64], [-5.63, 3.9, 31.63], [0.44, 7.66, 30.27], [-1.16, 4.01, 30.24], [2.4, 6.88, 28.97], [0.61, 3.17, 28.43], [-4.07, 3.14, 27.45], [0.04, 1.09, 27.37], [-2.08, 1.59, 26.13]], "largest_force_eV_per_A": 0.05}, "notes_on_the_results": {"warnings": ["MgGeP₂'s bare levels, and so the dipole, are those of its partly filled plane, and may be far from a real surface's. So may the line-up, where the crystals hardly bond.", "The joined cell has rearranged, moving an atom of O in SrO₂ by 2.3 Å and an atom of P in MgGeP₂ by 1.4 Å, and another search could end elsewhere.", "The crystals have begun to react or mix, and the values include that. These atoms have lost at least half of their shortest bonds to their own crystal, and are bonded to the other: 3 O of SrO₂ (from O to P).", "Alone, the slab of MgGeP₂ has rearranged, moving an atom of P by 1.7 Å. Its bare levels are that slab's, and the work is measured against it.", "The joined cell is the search's own, and wasn't started again from the lower bare film, so it may not be the lowest. A lower one would have a higher work, and could have another line-up and dipole.", "The comparison with measurements had each search's own bare slabs and joined cell, so it doesn't test a work that is found this way."], "why_null": "Values of work_of_separation_J_per_m2 that aren't known to be sound are left out."}, "run_times": ["structure search with the learned potential PET-MAD and D3 (146 atoms): 283 s on 16 vCPUs (AMD EPYC).", "r²SCAN+rVV10 potentials and edges of a bulk crystal in our DFT code, 2 runs (3 to 8 atoms): 5 to 7 s each on 16 vCPUs (AMD EPYC, Intel Xeon).", "HSE06 band edges of a bulk crystal in our DFT code, 2 runs (3 to 8 atoms): 8 to 10 s each on 16 vCPUs (AMD EPYC, Intel Xeon).", "r²SCAN+rVV10 relaxation of a slab in our DFT code, 4 runs (56 to 146 atoms): 67 to 1,106 s each on 16 vCPUs (Intel Xeon).", "r²SCAN+rVV10 single point of a slab in our DFT code, 3 runs (56 to 146 atoms): 56 to 265 s each on 16 vCPUs (Intel Xeon).", "r²SCAN+rVV10 relaxation of the film that starts from the table's slab in our DFT code (56 atoms): 124 s on 16 vCPUs (Intel Xeon).", "r²SCAN+rVV10 single point of the film that starts from the table's slab in our DFT code (56 atoms): 36 s on 16 vCPUs (Intel Xeon).", "HSE06 band edges of SrO₂, at listed points and over the zone, in our DFT code (3 atoms): 11 s on 16 vCPUs (Intel Xeon).", "HSE06 band edges of MgGeP₂, at listed points and over the zone, in our DFT code (8 atoms): 14 s on 16 vCPUs (AMD EPYC)."]}